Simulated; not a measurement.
{"property": "segregation of a dopant, solute or vacancy to a planar fault", "host": "InN", "host_structure": "wurtzite", "fault": "inversion domain boundary of the type IDB* on (1 0 -1 0)", "guest": "interstitial Cu, at a charge of +1", "series": ["Interstitials at the inversion domain boundary of the type IDB* on (1 0 -1 0) in wurtzite InN"], "definition": "A segregation energy is that of the cell with the guest at a site, less that with it at the reference, 6.2 Å from the fault's middle. A negative one means that the fault binds the guest. The two elements change places across the boundary, and one side is shifted by c/2, so that as built no like atoms bond. The cell has a uniform background of opposite charge, and no free carriers. The record is for this charge alone, which needn't be the stable one.", "method": "r²SCAN, with plane waves and PAW, in a fixed periodic cell of 288 sites, in which the faults lie 18 Å apart and the guest 10.6 Å from its images. The learned potential PET-MAD, which knows no charge, relaxed 38 starts, in the empty spheres and bonds near the fault and far from it. r²SCAN relaxed every atom from 21 starts, among them the potential's lowest forms, shaken and without symmetry. The plane waves faded out smoothly about a cutoff of 510 eV, with Gaussian smearing of 0.01 eV, and energies are taken to zero width. The k-mesh was 2×2×1, shifted off Γ. The DFT code's search for lower electronic states ran on each final structure, and included magnetic ones. HSE06 and PBEsol repeated the main sites as single points on r²SCAN's structures, at 480 and 480 eV. The structures were scaled by 0.998 for PBEsol, which brings the pure host to that functional's own volume. There is no spin–orbit coupling, and no vibration or temperature. Neighbours are listed out to 2.64 Å, or to 1.22 times the nearest one's distance if that is more.", "known_errors": "No segregation energy has been checked against a measurement. Wider or longer cells moved ten guests' energies by 0.003 eV (3%) on average, and at most by 0.019. A search with about three times the starts, and harder shakes, changed one of 32 cases drawn at random by over 0.01 eV: an interstitial H, by 0.08. None of those guests had a lone pair.", "segregation_energy_on_the_lowest_site_found_in_the_fault's_own_layers_eV": {"r2SCAN": -0.725, "HSE06": -0.656, "PBEsol": -0.666}, "agreement": "The methods agree on the sign. They span 0.069, or 10% of their mean size.", "sites": [{"height_ang": 0.0, "segregation_energy_eV": {"r2SCAN": -0.725, "HSE06": -0.656, "PBEsol": -0.666}, "r2SCAN": {"neighbours_ang": "2 N at 1.912, 2 In at 2.464", "bader_charge_e": 0.41, "gap_on_a_mesh_that_misses_the_band_edges_eV": 1.12}}, {"height_ang": 0.0, "segregation_energy_eV": {"r2SCAN": -0.076}, "r2SCAN": {"neighbours_ang": "2 N at 2.122, 2 In at 2.557", "bader_charge_e": 0.43, "gap_on_a_mesh_that_misses_the_band_edges_eV": 1.08}}, {"height_ang": -1.67, "segregation_energy_eV": {"r2SCAN": -0.249}, "r2SCAN": {"neighbours_ang": "1 N at 1.894, 1 N at 1.931, 1 In at 2.439, 1 In at 2.482", "bader_charge_e": 0.4, "gap_on_a_mesh_that_misses_the_band_edges_eV": 1.1}}, {"height_ang": -1.72, "segregation_energy_eV": {"r2SCAN": -0.223}, "r2SCAN": {"neighbours_ang": "1 N at 1.865, 1 N at 1.906, 1 In at 2.424, 1 In at 2.519", "bader_charge_e": 0.4, "gap_on_a_mesh_that_misses_the_band_edges_eV": 1.1}}, {"height_ang": -3.1, "segregation_energy_eV": {"r2SCAN": -0.043}, "r2SCAN": {"neighbours_ang": "1 N at 2.058, 2 N at 2.075, 2 In at 2.555, 1 In at 2.564", "bader_charge_e": 0.4, "gap_on_a_mesh_that_misses_the_band_edges_eV": 1.09}}, {"height_ang": -3.16, "segregation_energy_eV": {"r2SCAN": 0.11}, "r2SCAN": {"neighbours_ang": "1 N at 2.045, 2 N at 2.099, 2 In at 2.552, 1 In at 2.563", "bader_charge_e": 0.41, "gap_on_a_mesh_that_misses_the_band_edges_eV": 1.08}}, {"height_ang": -6.17, "segregation_energy_eV": {"r2SCAN": 0.015}, "r2SCAN": {"neighbours_ang": "2 N at 2.070, 1 N at 2.077, 3 In at 2.551", "bader_charge_e": 0.41, "gap_on_a_mesh_that_misses_the_band_edges_eV": 1.1}}, {"height_ang": 6.18, "role": "the reference", "stands_at_eV": 0.0, "r2SCAN": {"neighbours_ang": "2 N at 2.067, 1 N at 2.078, 3 In at 2.548", "bader_charge_e": 0.4, "gap_on_a_mesh_that_misses_the_band_edges_eV": 1.1}}, {"height_ang": -7.67, "segregation_energy_eV": {"r2SCAN": 0.357}, "r2SCAN": {"neighbours_ang": "1 N at 1.827, 1 N at 1.895, 1 In at 2.362, 1 In at 2.518", "bader_charge_e": 0.4, "gap_on_a_mesh_that_misses_the_band_edges_eV": 1.12}}, {"height_ang": 9.24, "segregation_energy_eV": {"r2SCAN": 0.007}, "r2SCAN": {"neighbours_ang": "2 N at 2.068, 1 N at 2.078, 3 In at 2.550", "bader_charge_e": 0.41, "gap_on_a_mesh_that_misses_the_band_edges_eV": 1.12}}], "clean_fault_r2SCAN": {"energy_mJ_per_m2": 209, "expansion_along_the_normal_ang": 0.058, "volume_for_each_site_ang3": 15.64}, "perfect_crystal_r2SCAN": {"space_group": "P6_3mc (186)", "unstrained_cell_to_which_the_indices_refer": {"a_ang": 3.548, "b_ang": 3.548, "c_ang": 5.722, "alpha": 90.0, "beta": 90.0, "gamma": 120.0}, "bulk_modulus_at_fixed_shape_and_sites_GPa": 140, "unstrained_gap_eV": 0.08}, "structures_r2SCAN": {"about": "The atoms are those nearest the guest, in Å from it, with z along the fault's normal.", "cell_ang": [[10.643, 0.0, 0.0], [0.0, 11.444, 0.0], [0.0, 0.0, 36.984]], "at_a_height_of_0.0_ang": ["Cu 0.000 0.000 0.000", "N 0.001 -1.652 0.963", "N 0.001 1.652 -0.963", "In 0.001 -2.021 -1.410", "In 0.001 2.021 1.410", "In -1.797 -1.043 2.084", "In -1.797 1.043 -2.084", "In 1.799 -1.043 2.084", "In 1.799 1.043 -2.084", "N -1.793 -1.138 -2.176", "N -1.793 1.138 2.176", "N 1.795 -1.138 -2.176", "N 1.795 1.138 2.176"], "at_the_reference": ["Cu 0.000 0.000 0.000", "N 1.745 0.482 0.997", "N -1.745 0.482 0.997", "N 0.000 0.476 -2.023", "In 1.899 1.279 -1.120", "In -1.899 1.279 -1.120", "In 0.000 1.278 2.205", "In 1.802 -1.758 1.038", "In -1.802 -1.758 1.038", "In 0.000 -1.757 -2.090", "N 0.000 -2.398 2.058", "N 1.783 -2.398 -1.037", "N -1.783 -2.398 -1.037", "N 0.000 3.404 2.065", "N 1.789 3.404 -1.041", "N -1.789 3.404 -1.041"]}, "run_times": ["r²SCAN relaxation of the perfect crystal, in the DFT code (4 atoms): 14 s on 8 vCPUs (AMD EPYC).", "a search of a boundary's structures on the learned potential PET-MAD (48 atoms): 53 s on 16 vCPUs (AMD EPYC).", "r²SCAN relaxation of a fault, with single points of it and of the perfect crystal, in the DFT code (48 atoms): 321 s on 16 vCPUs (AMD EPYC).", "a search of a guest's sites and forms on the learned potential PET-MAD (288 atoms): 404 s on 16 vCPUs (AMD EPYC).", "r²SCAN runs of the wide cell without a guest, in the DFT code, 2 runs (288 atoms): 26 to 540 s each on 16 vCPUs (AMD EPYC, Intel Xeon).", "r²SCAN relaxation and single point of a guest at one site, in the DFT code, 13 runs (289 atoms): 613 to 2,849 s each on 32 vCPUs (AMD EPYC, Intel Xeon).", "r²SCAN relaxation and single point of a guest at one site, in the DFT code, 2 runs (289 atoms): 39 to 40 s each on one H100.", "r²SCAN relaxation and single point of a guest at one site, in the DFT code, 6 runs (289 atoms): 1,118 to 2,018 s each on 16 vCPUs (AMD EPYC, Intel Xeon).", "HSE06 single points on r²SCAN's structures, in the DFT code (289 atoms): 98 s on one H100.", "PBEsol search for the perfect crystal's volume, in the DFT code (4 atoms): 5 s on 8 vCPUs (AMD EPYC).", "PBEsol single points on r²SCAN's structures, in the DFT code, 2 runs (289 atoms): 1,051 to 3,411 s each on 16 vCPUs (AMD EPYC, Intel Xeon)."]}